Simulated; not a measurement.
{"material": "amorphous Si₅₂Mg₄₈ oxide", "family": "silicate, aluminate and oxynitride glasses", "design": {"Al": 0, "Mg": 48, "Sr": 0, "La": 0, "Y": 0, "Sc": 0, "Ta": 0, "Ti": 0, "nitrogen": 0}, "nominal_atomic_percent": {"Si": 20.64, "Mg": 19.05, "O": 60.32}, "method": "One small cell of this glass, which a learned potential quenched from the melt. r²SCAN in the DFT code relaxed the atoms without spin, in a cell whose volume the potential had set, and HSE06 was run on the result. A gap lies between a cell's highest filled and lowest empty levels at Γ, so tail and defect states count. The formation energy is from the elements' crystals and O₂ and N₂ molecules, with no correction. The quench is many orders of magnitude faster than any real melt's, and the glass has no hydrogen or pores, so a deposited film may be denser or lighter. This composition may crystallise or unmix when it is really melted.", "check_against_measurements": "None of these values has been checked against measurements.", "atoms_in_the_cell": {"Mg": 15, "O": 47, "Si": 16}, "shows_crystalline_order": false, "formation_energy_ev_per_atom": -2.918, "r2scan_gap_ev": 4.293, "hse06_gap_ev": 5.378, "relaxation": {"converged": true, "steps": 5, "energy_change_ev": -0.065, "largest_force_left_ev_per_angstrom": 0.016}, "structure_from_the_learned_potential": {"cubic_cell_side_angstrom": 10.011, "positions_angstrom": {"Mg": [[8.358, 3.093, 8.176], [2.187, 1.936, 0.245], [9.515, 1.016, 0.803], [0.961, 5.186, 9.665], [9.917, 8.926, 3.172], [0.559, 8.817, 9.792], [2.702, 8.945, 5.147], [3.778, 2.45, 6.572], [5.195, 3.069, 10.007], [7.329, 1.477, 2.944], [5.306, 8.373, 3.007], [0.775, 1.127, 7.419], [5.449, 4.404, 3.555], [8.72, 5.622, 3.071], [6.398, 6.046, 0.518]], "O": [[4.741, 2.748, 4.88], [3.793, 8.884, 0.894], [6.712, 7.759, 1.521], [1.77, 2.754, 6.862], [5.078, 5.519, 6.293], [9.452, 7.066, 6.714], [1.662, 4.878, 5.099], [0.839, 7.119, 9.006], [8.575, 2.462, 1.762], [4.809, 9.256, 8.51], [7.538, 4.444, 4.213], [0.938, 0.712, 9.272], [8.283, 9.826, 2.356], [7.825, 1.922, 5.043], [4.055, 1.397, 9.962], [4.923, 4.824, 1.148], [1.89, 7.924, 6.603], [4.767, 8.212, 5.975], [1.171, 1.272, 1.798], [1.184, 5.266, 7.532], [8.556, 9.375, 5.577], [6.192, 0.06, 0.62], [1.188, 0.068, 4.231], [0.508, 5.003, 2.655], [8.659, 9.23, 10.003], [9.071, 7.344, 4.05], [3.283, 8.199, 3.32], [3.108, 4.477, 2.946], [9.441, 3.791, 6.143], [7.063, 3.821, 6.808], [1.159, 8.459, 1.655], [7.123, 3.065, 9.706], [6.355, 0.318, 6.699], [5.453, 6.538, 3.928], [8.798, 1.346, 7.326], [5.69, 0.28, 3.713], [7.102, 7.184, 5.883], [7.878, 5.084, 1.375], [9.526, 3.825, 9.63], [2.465, 4.007, 0.372], [2.832, 6.496, 1.219], [1.275, 2.73, 3.931], [4.747, 3.481, 7.998], [6.281, 5.63, 8.659], [5.659, 2.591, 2.56], [3.322, 1.249, 3.179], [3.644, 0.443, 6.416]], "Si": [[2.705, 8.024, 1.826], [8.272, 3.659, 0.719], [7.848, 0.685, 6.201], [7.959, 3.548, 5.449], [1.582, 4.294, 3.574], [4.817, 1.672, 3.645], [5.58, 6.841, 5.497], [1.708, 1.298, 3.302], [0.924, 6.951, 7.393], [7.477, 9.124, 1.078], [8.569, 7.719, 5.54], [5.754, 4.66, 7.525], [4.686, 9.923, 9.995], [1.04, 4.114, 6.377], [4.911, 9.58, 6.917], [3.331, 4.958, 1.378]]}}, "structure_relaxed_by_dft": {"cubic_cell_side_angstrom": 10.011, "positions_angstrom": {"Mg": [[8.313, 3.081, 8.199], [2.184, 1.927, 0.272], [9.515, 1.013, 0.823], [0.965, 5.15, 9.606], [9.918, 8.93, 3.178], [0.543, 8.797, 9.794], [2.718, 8.912, 5.14], [3.783, 2.451, 6.57], [5.196, 3.063, 0.017], [7.321, 1.484, 2.926], [5.308, 8.393, 3.024], [0.747, 1.149, 7.445], [5.395, 4.389, 3.579], [8.73, 5.599, 3.086], [6.409, 6.05, 0.505]], "O": [[4.715, 2.737, 4.871], [3.794, 8.916, 0.904], [6.689, 7.773, 1.511], [1.752, 2.751, 6.867], [5.097, 5.498, 6.277], [9.449, 7.089, 6.726], [1.7, 4.887, 5.1], [0.856, 7.106, 8.99], [8.582, 2.474, 1.765], [4.822, 9.268, 8.516], [7.511, 4.439, 4.218], [0.932, 0.708, 9.283], [8.282, 9.828, 2.353], [7.802, 1.918, 5.035], [4.051, 1.408, 9.965], [4.92, 4.834, 1.118], [1.898, 7.892, 6.578], [4.756, 8.208, 5.983], [1.157, 1.279, 1.818], [1.161, 5.253, 7.507], [8.57, 9.385, 5.579], [6.196, 0.095, 0.635], [1.207, 0.053, 4.235], [0.51, 4.983, 2.687], [8.653, 9.218, 10.002], [9.065, 7.347, 4.057], [3.292, 8.204, 3.316], [3.13, 4.482, 2.931], [9.445, 3.793, 6.091], [7.063, 3.804, 6.816], [1.161, 8.465, 1.652], [7.112, 3.078, 9.73], [6.347, 0.319, 6.691], [5.448, 6.556, 3.936], [8.782, 1.341, 7.337], [5.704, 0.286, 3.701], [7.096, 7.206, 5.903], [7.901, 5.094, 1.369], [9.519, 3.802, 9.622], [2.457, 4.023, 0.373], [2.84, 6.513, 1.216], [1.34, 2.726, 3.958], [4.742, 3.49, 7.996], [6.304, 5.63, 8.651], [5.65, 2.59, 2.553], [3.338, 1.215, 3.164], [3.653, 0.44, 6.407]], "Si": [[2.711, 8.042, 1.826], [8.274, 3.66, 0.721], [7.839, 0.687, 6.196], [7.943, 3.545, 5.448], [1.611, 4.293, 3.579], [4.821, 1.668, 3.635], [5.58, 6.84, 5.509], [1.729, 1.287, 3.311], [0.927, 6.94, 7.376], [7.469, 9.128, 1.074], [8.566, 7.727, 5.546], [5.752, 4.666, 7.536], [4.694, 9.939, 10.004], [1.038, 4.108, 6.346], [4.908, 9.575, 6.923], [3.335, 4.976, 1.362]]}}, "run_times": ["a learned potential's quench at 7 K/ps in LAMMPS, 4 melts to a run, 4 runs (398 to 401 atoms): 4,022 to 4,281 s each on 4 vCPUs (AMD EPYC).", "a learned potential's quench of 6 small cells in LAMMPS (78 atoms): 286 s on 4 vCPUs (AMD EPYC).", "r²SCAN relaxation, 6 runs (78 to 81 atoms): 30 to 51 s each on 16 vCPUs (Intel Xeon).", "r²SCAN single point, 6 runs (78 to 81 atoms): 6 to 12 s each on 16 vCPUs (AMD EPYC, Intel Xeon).", "HSE06 single point, 6 runs (78 to 81 atoms): 20 to 64 s each on 16 vCPUs (Intel Xeon)."]}